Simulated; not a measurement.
{"material": "ScRh3", "structure_type": "space group Pm-3m", "space_group": "Pm-3m (221)", "method": "Plane-wave PAW DFT, on a perfect, fully ordered crystal. r²SCAN, PBEsol and RPBE each relaxed it at 0 K within its space group, and searched its primitive cell for a lower electronic or magnetic state. Each keeps its own lattice. The main method is r²SCAN, whose lattice and moments any further method takes, with no such search. Spin–orbit coupling is left out unless it's named. The values are thermal means at 295 K over the interpolated bands' Fermi surface, of both spins. ρλ is the resistivity times the mean free path if every state has the same path, and at equal specularity and reflection a lower one usually means that walls and grain boundaries cost less. Its mean is that of the mean conductivity. The ballistic conductance is per area of the named plane. Sheets are counted in the double-zone scheme where the space group sticks bands together. A separate HSE06 run did search for a lower state, and the doubts give its result. These values have no lab check of their own.", "conventional_cell_by_method": {"r²SCAN": {"a_A": 3.8966}, "PBEsol": {"a_A": 3.8716}, "RPBE": {"a_A": 3.956}}, "primitive_cell_in_r²SCAN": {"vectors_A": [[3.8966, 0.0, 0.0], [0.0, 3.8966, 0.0], [0.0, 0.0, 3.8966]], "fractional_sites": [["Sc", 0.0, 0.0, 0.0], ["Rh", 0.0, 0.5, 0.5], ["Rh", 0.5, 0.0, 0.5], ["Rh", 0.5, 0.5, 0.0]]}, "by_method": {"r²SCAN": {"rho_lambda_1e-16_ohm_m2": 7.47, "ballistic_conductance_1e15_S_m2": {"(001)": 1.03, "(110)": 0.989, "(111)": 0.99, "mean over all planes": 1.0}, "area_of_both_spins_per_A2": 40.9, "mean_speed_1e5_m_s": 5.47, "states_per_eV_and_atom": 0.9}, "PBEsol": {"rho_lambda_1e-16_ohm_m2": 7.09, "ballistic_conductance_1e15_S_m2": {"(001)": 1.08, "(110)": 1.04, "(111)": 1.04, "mean over all planes": 1.06}, "area_of_both_spins_per_A2": 43.1, "mean_speed_1e5_m_s": 5.15, "states_per_eV_and_atom": 0.952}, "RPBE": {"rho_lambda_1e-16_ohm_m2": 7.61, "ballistic_conductance_1e15_S_m2": {"(001)": 1.01, "(110)": 0.97, "(111)": 0.971, "mean over all planes": 0.986}, "area_of_both_spins_per_A2": 40.2, "mean_speed_1e5_m_s": 4.87, "states_per_eV_and_atom": 1.02}, "r²SCAN with spin–orbit coupling": {"rho_lambda_1e-16_ohm_m2": 7.59, "ballistic_conductance_1e15_S_m2": {"(001)": 1.02, "(110)": 0.966, "(111)": 0.975, "mean over all planes": 0.988}, "area_of_both_spins_per_A2": 40.3, "mean_speed_1e5_m_s": 5.12, "states_per_eV_and_atom": 0.922}, "LAK": {"rho_lambda_1e-16_ohm_m2": 7.68, "ballistic_conductance_1e15_S_m2": {"(001)": 1.0, "(110)": 0.962, "(111)": 0.966, "mean over all planes": 0.977}, "area_of_both_spins_per_A2": 39.8, "mean_speed_1e5_m_s": 5.69, "states_per_eV_and_atom": 0.809}, "TASK": {"rho_lambda_1e-16_ohm_m2": 7.93, "ballistic_conductance_1e15_S_m2": {"(001)": 0.97, "(110)": 0.933, "(111)": 0.929, "mean over all planes": 0.946}, "area_of_both_spins_per_A2": 38.6, "mean_speed_1e5_m_s": 5.88, "states_per_eV_and_atom": 0.787}, "HSE06": {"rho_lambda_1e-16_ohm_m2": 7.82, "ballistic_conductance_1e15_S_m2": {"(001)": 0.965, "(110)": 0.949, "(111)": 0.959, "mean over all planes": 0.958}, "area_of_both_spins_per_A2": 39.1, "mean_speed_1e5_m_s": 6.71, "states_per_eV_and_atom": 0.658}}, "mean_rho_lambda": {"range_across_methods_as_percent_of_their_mean": 11.0, "over_copper's_in_the_same_functional": {"r²SCAN": 1.14, "PBEsol": 1.09, "RPBE": 1.1, "r²SCAN with spin–orbit coupling": 1.15, "LAK": 1.16, "TASK": 1.21, "HSE06": 1.19}}, "sheets_in_r²SCAN_at_0_K_with_at_least_1_percent_of_the_area": [{"copies": 1, "form": "open", "percent_of_the_area": 43.0, "mean_speed_1e5_m_s": 4.22}, {"copies": 1, "form": "closed, around holes", "percent_of_the_area": 17.0, "mean_speed_1e5_m_s": 4.77}, {"copies": 1, "form": "closed, around holes", "percent_of_the_area": 7.6, "mean_speed_1e5_m_s": 8.19}, {"copies": 1, "form": "closed, around holes", "percent_of_the_area": 6.4, "mean_speed_1e5_m_s": 9.42}, {"copies": 1, "form": "closed, around holes", "percent_of_the_area": 5.7, "mean_speed_1e5_m_s": 7.82}, {"copies": 3, "form": "closed, around electrons", "percent_of_the_area": 15.0, "mean_speed_1e5_m_s": 4.12}, {"copies": 1, "form": "closed, around holes", "percent_of_the_area": 2.9, "mean_speed_1e5_m_s": 7.71}, {"copies": 1, "form": "closed, around holes", "percent_of_the_area": 2.6, "mean_speed_1e5_m_s": 8.95}], "percent_of_the_projected_states_within_0.1_eV_of_the_Fermi_level_in_r²SCAN": {"Sc s": 7, "Sc d": 12, "Rh s": 5, "Rh p": 4, "Rh d": 71}, "notes_on_the_results": {"doubts": ["In HSE06 the program warned of a possible lower state, with a gap or unpaired spins, though true metals can get that warning too. A search of the primitive cell found none."]}, "run_times": ["r²SCAN relaxation of the crystal, with a search for lower electronic states, in the DFT code (4 atoms): 21 s on 32 vCPUs (AMD EPYC).", "PBEsol relaxation of the crystal, with a search for lower electronic states, in the DFT code (4 atoms): 44 s on 32 vCPUs (Intel Xeon).", "RPBE relaxation of the crystal, with a search for lower electronic states, in the DFT code (4 atoms): 32 s on 32 vCPUs (Intel Xeon).", "r²SCAN Fermi surface, in the DFT code (4 atoms): 6 s on 16 vCPUs (AMD EPYC).", "PBEsol Fermi surface, in the DFT code (4 atoms): 5 s on 16 vCPUs (AMD EPYC).", "RPBE Fermi surface, in the DFT code (4 atoms): 8 s on 16 vCPUs (Intel Xeon).", "r²SCAN with spin–orbit coupling Fermi surface, in the DFT code (4 atoms): 18 s on 16 vCPUs (AMD EPYC).", "LAK Fermi surface, in the DFT code (4 atoms): 42 s on 16 vCPUs (Intel Xeon).", "TASK Fermi surface, in the DFT code (4 atoms): 6 s on 16 vCPUs (AMD EPYC).", "HSE06 Fermi surface, in the DFT code (4 atoms): 13 s on 16 vCPUs (AMD EPYC).", "HSE06 Fermi surface after a search for lower electronic states, in the DFT code (4 atoms): 83 s on 16 vCPUs (AMD EPYC)."]}